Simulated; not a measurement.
{"material": "Pm-3m Ni₃Si(111) on P4/nmm LaOF(101)", "family": "metals on semiconductors and insulators", "design": {"substrate": "LaOF", "film": "Ni3Si", "fit": 1}, "method": "One abrupt interface between two stoichiometric slabs in vacuum, at 0 K, with the film strained to the substrate. Indices are on the axes of each space group's standard setting. Each crystal was relaxed beforehand in r²SCAN+rVV10 in VASP. The learned potential PET-MAD ranked its faces and endings, and with D3 chose the arrangement, and but for magnetic metals and some other magnets set the film's thinning and inner displacements and each slab's far face, which DFT holds as they are. r²SCAN+rVV10 in our DFT code (PAW, 480 eV, dipole correction) relaxed up to 6 Å on each side of the interface, and the same atoms of each slab alone, for up to three pairs of endings. The values are those of the pair with the highest work of separation less the cost of its two cuts, which is the potential's less what the bare slabs gain in DFT. Band edges are those of the unstrained bulk crystals in HSE06, plus any spin–orbit shift from r²SCAN in VASP, lined up by the atoms' potentials in each slab's middle, and followed to the interface along any field there.", "check_against_measurements": {"summary": "The barriers were compared with published measurements on 249 pairs, whatever face was measured and with a pair's two barriers related by its measured gap, and were 0.45 eV off for electrons and 0.53 for holes (root mean square), with the largest misses on wide gaps. Their differences between two substrates under one metal beat predicting none, though for electrons only narrowly without the gaps of over 5 eV, but those between two metals on one substrate didn't: they were 0.44 eV off against 0.38, though 70% of those measured at 0.2 eV or more had the right sign. The works were compared with those of 62 pairs, mostly from liquid drops on ceramics or glass and then raised by 28% (the median by which the solid metals' calculated surface energies exceed their liquids' measured surface tensions), and were 0.76 J/m² too high on average, most of all on nitrides, SiC and diamond, and their differences were worse than predicting none (1.04 against 0.54 J/m²). The dipole is unchecked. Where two metals' barriers were calculated to differ by 0.65 eV or more, the measured difference was typically a third of that, so a ranking of metals is the calculation's, and may not hold in real contacts. The 25 electron barriers that were calculated at 0.6 eV or less, with 1.5 eV or more for holes, were 0.5 eV too low on average. About a fifth of the library was added after this comparison: most of its magnets, ordered alloys and semimetals, every crystal of over 24 atoms, and those with Pr, Nd or a noble gas. Eleven electron barriers with those metals, seven of them Cr's, were then 0.77 eV off, or 0.43 without Cr on BN, which was 2.2 eV too low. Three more were stopped unfinished.", "properties": {"electron barrier": {"bar": "missed, with an error in a change of substrate of 0.63 eV, against a bar of 0.40 and 1.31 for predicting no change", "least_change_taken_as_resolved": "0.65 eV"}, "hole barrier": {"bar": "missed, with an error in a change of substrate of 0.80 eV, against a bar of 0.40 and 1.71 for predicting no change", "least_change_taken_as_resolved": "0.8 eV"}}, "failed": {"a barrier's change between two metals on one substrate": "an error of 0.44 eV, against a bar of 0.40 and 0.38 for predicting no change", "work of separation": "an error in a change of 1.04 J/m², against a bar of 0.45 and 0.54 for predicting no change"}}, "known_limit": "Against measurements of liquid metals on crystals with a gap, this method's works of separation did worse than predicting no change. They are those of ideal, clean faces, and can be many times the measured ones, above all on diamond, SiC and nitrides.", "warnings": ["Nothing tests how far the two crystals would react in time, or whether this interface could be grown. Other faces, endings or oxygen contents can give very different values."], "substrate": {"formula": "LaOF", "space_group": "P4/nmm", "lattice_lengths_A": [4.059, 4.059, 5.797], "face": "(101)", "cells_in_the_ending": 1, "outer_planes_before_relaxing": "OF, La₂ at 0.8 Å, OF at 1.7 Å", "on_the_relaxed_bare_face": "each element's outermost atom lies at a depth of 0.0 Å for O, 0.0 Å for F and 0.7 Å for La", "hse06_gap_eV": 6.39, "r2scan_rvv10_gap_without_spin_orbit_coupling_eV": 5.02, "spin_orbit_coupling_included": true, "bare_ionisation_energy_eV": 6.68, "bare_electron_affinity_eV": 0.29}, "film": {"formula": "Ni3Si", "space_group": "Pm-3m", "lattice_lengths_A": [3.458, 3.458, 3.458], "face": "(111)", "cells_in_the_ending": 1, "outer_planes_before_relaxing": "Ni₃Si, Ni₃Si at 2.0 Å", "on_the_relaxed_bare_face": "each element's outermost atom lies at a depth of 0.0 Å for Si and 0.1 Å for Ni", "note": "The lattice lengths are the unstrained crystal's, and the bare levels the strained film's.", "bare_work_function_eV": 5.3}, "fit": "3 cells of Ni₃Si(111) on 2 of LaOF(101), with [11-2] along [010], in 57.4 Å² and 144 atoms; the film is strained by −3.5% and −4.2% in the plane and +2.5% along its normal", "values": {"electron_barrier_eV": 3.34, "hole_barrier_eV": 3.05, "work_of_separation_J_per_m2": 1.25, "shortest_distance_across_A": 1.7, "interface_dipole_eV": 1.66}, "standard_errors": {}, "definitions": {"electron_barrier_eV": "The substrate's conduction edge less the Fermi level.", "hole_barrier_eV": "The Fermi level less the substrate's valence edge.", "work_of_separation_J_per_m2": "The energy to part the interface into two relaxed slabs, with the film still strained.", "shortest_distance_across_A": "The shortest distance between an atom of the substrate and one of the film.", "interface_dipole_eV": "How far joining raises the film's levels against the substrate's, from where a common vacuum level puts them."}, "search": ["the learned potential PET-MAD, with D3's dispersion, relaxed 32 placings, and has a work of separation of 1.28 J/m² for this one", "LaOF ends, before relaxing and in one cell of its face, in OF, La₂ at 0.8 Å, OF at 1.7 Å", "Ni₃Si ends, before relaxing and in one cell of its face, in Ni₃Si, Ni₃Si at 2.0 Å"], "other_endings": [], "bonding": "shortest distance across 1.70 Å (Si–O, the film's atom first); contacts within 1.17 times their covalent radii and 0.7 Å of both atoms' shortest: Si–O 1.7 per nm² at 1.70 Å, Ni–O 1.7 per nm² at 1.88 Å, Ni–La 7.0 per nm² at 3.15–3.86 Å, Si–La 1.7 per nm² at 3.33 Å", "structure": {"cell_A": [[-8.117, 0.0, 0.0], [-4.059, -7.077, 0.0], [0.0, 0.0, 44.8]], "symbols": "O F La La O F O F La La O F O F La La O F O F La La O F O F La La O F O F La La O F O F La La O F O F La La O F O F La La O F O F La La O F O F La La O F O F La La O F Ni Ni Ni Si Ni Ni Ni Si Ni Ni Ni Si Ni Ni Ni Si Ni Ni Ni Si Ni Ni Ni Si Ni Ni Ni Si Ni Ni Ni Si Ni Ni Ni Si Ni Ni Ni Si Ni Ni Ni Si Ni Ni Ni Si Ni Ni Ni Si Ni Ni Ni Si Ni Ni Ni Si Ni Ni Ni Si Ni Ni Ni Si Ni Ni Ni Si", "substrate_atoms": 72, "positions_from_the_learned_potential_A": [[-6.09, -5.75, 7.08], [-8.11, -2.17, 7.1], [-8.11, -6.72, 7.76], [-6.09, -3.56, 7.97], [-8.12, -4.58, 8.72], [-6.09, -1.02, 8.75], [-6.09, -3.41, 10.34], [-8.11, -6.93, 10.33], [-8.12, -4.42, 11.08], [-6.09, -1.22, 11.3], [-8.12, -2.23, 12.02], [-6.09, -5.77, 12.02], [-6.09, -1.07, 13.69], [-8.12, -4.61, 13.69], [-8.12, -2.1, 14.4], [-6.09, -5.96, 14.63], [-8.12, -6.98, 15.35], [-6.09, -3.44, 15.35], [-6.09, -5.82, 17.01], [-8.12, -2.28, 17.01], [-8.12, -6.85, 17.73], [-6.09, -3.63, 17.95], [-8.12, -4.66, 18.67], [-6.09, -1.12, 18.67], [-6.09, -3.49, 20.34], [-8.12, -7.03, 20.34], [-8.12, -4.53, 21.04], [-6.09, -1.3, 21.29], [-8.12, -2.34, 22.03], [-6.1, -5.86, 21.99], [-6.11, -1.08, 23.65], [-8.12, -4.79, 23.6], [-8.12, -2.24, 24.39], [-6.13, -6.02, 24.6], [-8.12, -7.06, 25.3], [-6.07, -3.58, 24.85], [-10.15, -5.75, 7.08], [-4.05, -2.17, 7.1], [-4.06, -6.72, 7.76], [-10.15, -3.56, 7.97], [-4.06, -4.58, 8.72], [-2.03, -1.02, 8.75], [-2.03, -3.41, 10.34], [-4.06, -6.93, 10.33], [-4.06, -4.42, 11.08], [-2.03, -1.22, 11.3], [-4.06, -2.23, 12.02], [-10.15, -5.77, 12.02], [-2.03, -1.07, 13.69], [-4.06, -4.61, 13.69], [-4.06, -2.1, 14.4], [-10.15, -5.96, 14.63], [-4.06, -6.98, 15.35], [-2.03, -3.44, 15.35], [-10.15, -5.82, 17.01], [-4.06, -2.28, 17.01], [-4.06, -6.85, 17.73], [-10.15, -3.63, 17.95], [-4.06, -4.66, 18.67], [-2.03, -1.12, 18.67], [-2.03, -3.49, 20.34], [-4.06, -7.03, 20.34], [-4.06, -4.52, 21.06], [-2.03, -1.3, 21.3], [-4.06, -2.33, 22.04], [-10.14, -5.86, 21.99], [-2.01, -1.08, 23.65], [-4.05, -4.84, 23.59], [-4.06, -2.2, 24.38], [-10.12, -6.02, 24.59], [-4.07, -7.06, 25.35], [-10.15, -3.57, 24.85], [-3.31, -3.56, 37.7], [-11.43, -5.9, 37.7], [-9.41, -4.73, 37.7], [-5.34, -0.01, 37.72], [-4.68, -1.19, 35.67], [-8.73, -5.91, 35.67], [-6.7, -0.01, 35.67], [-10.76, -4.73, 35.71], [-10.09, -5.91, 33.65], [-6.03, -1.19, 33.65], [-4.0, -4.73, 33.65], [-8.06, -0.01, 33.65], [-3.34, -3.55, 31.62], [-11.45, -5.91, 31.63], [-9.43, -4.74, 31.59], [-5.36, -0.01, 31.61], [-4.64, -1.17, 29.51], [-8.69, -5.93, 29.52], [-6.68, -0.02, 29.65], [-10.77, -4.74, 29.56], [-10.18, -5.92, 27.62], [-6.12, -1.19, 27.56], [-4.06, -4.75, 27.54], [-8.13, -0.02, 27.04], [-7.37, -1.2, 37.7], [-7.37, -3.54, 37.7], [-5.35, -2.37, 37.7], [-5.34, -4.73, 37.72], [-4.68, -5.91, 35.67], [-4.67, -3.55, 35.67], [-6.7, -4.73, 35.67], [-6.7, -2.37, 35.71], [-6.03, -3.55, 33.65], [-6.03, -5.91, 33.65], [-8.06, -2.37, 33.65], [-8.06, -4.73, 33.65], [-7.4, -1.2, 31.63], [-7.4, -3.55, 31.63], [-5.37, -2.36, 31.59], [-5.36, -4.73, 31.62], [-4.66, -5.91, 29.59], [-4.69, -3.54, 29.59], [-6.7, -4.7, 29.62], [-6.71, -2.36, 29.54], [-6.09, -3.55, 27.5], [-6.09, -5.93, 27.64], [-8.12, -2.36, 27.58], [-8.11, -4.72, 27.59], [-7.37, -5.91, 37.7], [-3.31, -1.18, 37.7], [-1.29, -0.01, 37.7], [-9.4, -2.37, 37.72], [-8.74, -3.55, 35.67], [-8.73, -1.19, 35.67], [-2.64, -2.37, 35.67], [-2.64, -0.01, 35.71], [-1.97, -1.19, 33.65], [-10.09, -3.55, 33.65], [-4.0, -0.02, 33.65], [-4.0, -2.37, 33.65], [-7.4, -5.91, 31.61], [-3.34, -1.19, 31.61], [-1.31, -0.01, 31.61], [-9.42, -2.37, 31.61], [-8.75, -3.57, 29.59], [-8.73, -1.19, 29.58], [-2.64, -2.4, 29.61], [-2.63, -0.02, 29.58], [-2.04, -1.18, 27.58], [-10.14, -3.56, 27.51], [-4.1, -0.01, 27.19], [-4.05, -2.39, 27.64]], "relaxed_positions_A": [[-6.09, -5.75, 7.08], [-8.11, -2.17, 7.1], [-8.11, -6.72, 7.76], [-6.09, -3.56, 7.97], [-8.12, -4.58, 8.72], [-6.09, -1.02, 8.75], [-6.09, -3.41, 10.34], [-8.11, -6.93, 10.33], [-8.12, -4.42, 11.08], [-6.09, -1.22, 11.3], [-8.12, -2.23, 12.02], [-6.09, -5.77, 12.02], [-6.09, -1.07, 13.69], [-8.12, -4.61, 13.69], [-8.12, -2.1, 14.4], [-6.09, -5.96, 14.63], [-8.12, -6.98, 15.35], [-6.09, -3.44, 15.35], [-6.09, -5.82, 17.01], [-8.12, -2.28, 17.01], [-8.12, -6.85, 17.73], [-6.09, -3.63, 17.95], [-8.12, -4.66, 18.67], [-6.09, -1.12, 18.67], [-6.09, -3.49, 20.34], [-8.12, -7.03, 20.34], [-8.12, -4.53, 21.05], [-6.09, -1.29, 21.28], [-8.11, -2.34, 22.03], [-6.1, -5.86, 21.98], [-6.11, -1.05, 23.65], [-8.13, -4.84, 23.59], [-8.11, -2.24, 24.37], [-6.13, -6.02, 24.57], [-8.11, -7.06, 25.34], [-6.07, -3.59, 24.69], [-10.15, -5.75, 7.08], [-4.05, -2.17, 7.1], [-4.06, -6.72, 7.76], [-10.15, -3.56, 7.97], [-4.06, -4.58, 8.72], [-2.03, -1.02, 8.75], [-2.03, -3.41, 10.34], [-4.06, -6.93, 10.33], [-4.06, -4.42, 11.08], [-2.03, -1.22, 11.3], [-4.06, -2.23, 12.02], [-10.15, -5.77, 12.02], [-2.03, -1.07, 13.69], [-4.06, -4.61, 13.69], [-4.06, -2.1, 14.4], [-10.15, -5.96, 14.63], [-4.06, -6.98, 15.35], [-2.03, -3.44, 15.35], [-10.15, -5.82, 17.01], [-4.06, -2.28, 17.01], [-4.06, -6.85, 17.73], [-10.15, -3.63, 17.95], [-4.06, -4.66, 18.67], [-2.03, -1.12, 18.67], [-2.03, -3.49, 20.34], [-4.06, -7.03, 20.34], [-4.06, -4.53, 21.06], [-2.03, -1.3, 21.28], [-4.06, -2.33, 22.04], [-10.13, -5.86, 21.97], [-2.01, -1.06, 23.64], [-4.05, -4.9, 23.58], [-4.06, -2.19, 24.38], [-10.13, -6.0, 24.57], [-4.08, -7.06, 25.39], [-10.15, -3.57, 24.72], [-3.3, -3.56, 37.84], [-11.42, -5.91, 37.84], [-9.4, -4.74, 37.84], [-5.33, -0.02, 37.85], [-4.67, -1.2, 35.81], [-8.72, -5.92, 35.81], [-6.69, -0.02, 35.8], [-10.75, -4.74, 35.85], [-10.08, -5.92, 33.78], [-6.02, -1.2, 33.78], [-3.99, -4.74, 33.79], [-8.05, -0.02, 33.78], [-3.33, -3.56, 31.75], [-11.46, -5.91, 31.76], [-9.42, -4.75, 31.7], [-5.36, -0.02, 31.74], [-4.61, -1.18, 29.58], [-8.66, -5.94, 29.58], [-6.66, -0.02, 29.78], [-10.76, -4.75, 29.69], [-10.21, -5.92, 27.72], [-6.16, -1.2, 27.69], [-4.09, -4.77, 27.64], [-8.14, -0.03, 27.08], [-7.36, -1.2, 37.84], [-7.36, -3.55, 37.84], [-5.34, -2.38, 37.84], [-5.33, -4.73, 37.85], [-4.67, -5.92, 35.81], [-4.66, -3.56, 35.81], [-6.69, -4.73, 35.8], [-6.69, -2.38, 35.85], [-6.02, -3.56, 33.78], [-6.02, -5.92, 33.78], [-8.05, -2.38, 33.79], [-8.05, -4.74, 33.78], [-7.4, -1.2, 31.76], [-7.4, -3.55, 31.75], [-5.37, -2.36, 31.69], [-5.36, -4.74, 31.74], [-4.65, -5.92, 29.69], [-4.67, -3.56, 29.68], [-6.68, -4.71, 29.73], [-6.7, -2.37, 29.67], [-6.13, -3.55, 27.62], [-6.13, -5.94, 27.74], [-8.15, -2.36, 27.66], [-8.14, -4.72, 27.65], [-7.36, -5.92, 37.84], [-3.3, -1.19, 37.84], [-1.28, -0.02, 37.84], [-9.39, -2.37, 37.85], [-8.73, -3.56, 35.81], [-8.72, -1.2, 35.81], [-2.64, -2.38, 35.8], [-2.63, -0.02, 35.85], [-1.96, -1.2, 33.78], [-10.08, -3.56, 33.78], [-3.99, -0.02, 33.79], [-3.99, -2.38, 33.78], [-7.4, -5.92, 31.73], [-3.34, -1.2, 31.73], [-1.31, -0.02, 31.73], [-9.42, -2.38, 31.74], [-8.73, -3.57, 29.68], [-8.71, -1.2, 29.7], [-2.62, -2.4, 29.72], [-2.61, -0.03, 29.73], [-2.08, -1.18, 27.71], [-10.19, -3.58, 27.63], [-4.14, -0.03, 27.22], [-4.08, -2.41, 27.7]], "largest_force_eV_per_A": 0.027}, "run_times": ["structure search with the learned potential PET-MAD and D3 (144 atoms): 153 s on 16 vCPUs (Intel Xeon).", "r²SCAN+rVV10 potentials and edges of a bulk crystal in our DFT code (6 atoms): 4 s on 16 vCPUs (AMD EPYC).", "HSE06 band edges of a bulk crystal in our DFT code (6 atoms): 8 s on 16 vCPUs (AMD EPYC).", "r²SCAN+rVV10 relaxation of a slab in our DFT code, 3 runs (72 to 144 atoms): 34 to 500 s each on 16 vCPUs (AMD EPYC, Intel Xeon).", "r²SCAN+rVV10 single point of a slab in our DFT code (144 atoms): 352 s on 60 vCPUs (Intel Xeon).", "r²SCAN+rVV10 single point of a slab in our DFT code, 2 runs (72 atoms): 74 to 143 s each on 16 vCPUs (AMD EPYC, Intel Xeon)."]}